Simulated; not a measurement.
{"formula": "Sr6AlIr2O12", "space_group": "C2/m", "property": "magnetic ground state among collinear orders", "method": {"name": "r²SCAN", "program": "The DFT code, and the DFT code for spin–orbit coupling, in r²SCAN's locally collinear form", "known_error": "On oxides and halides that come out as metals without a U in our tests, it told rightly whether a magnet has a net moment or is an antiferromagnet in 25 of 44, and gave moments to 32 of 38 that have no magnetic order. Its competing phases and elements may have used one too. Put on one zero, their energies agreed within 0.13 meV per atom in nine of ten, but about one magnetic run in fifty ended in another state."}, "notes": ["The moments are spins alone, and a site's is that within a sphere whose radius is about 0.4 of its atom's shortest bond. That holds only a third to three quarters of a 4d or 5d ion's spin.", "A label such as O1 counts that element's sites, in the structure's order.", "The values with spin–orbit coupling rest on a further run, with no atom moved and the spins started along c. All the others leave it out.", "Without a U, r²SCAN can turn an insulating oxide or halide with moments into a metal.", "The magnetic orders were compared without spin–orbit coupling, which is strong on Ir, and can change which is lowest.", "r²SCAN can give a metal moments that are too large, or that the real one lacks, and can choose the wrong order."], "caution": "Some of these results are doubtful; see the notes after them.", "structure": {"cell": {"a": 16.41, "b": 5.459, "c": 6.862, "beta": 113.42}, "sites": [["Sr", "4i", 0.1132, 0, 0.7031], ["Sr", "4i", 0.2107, 0, 0.2906], ["Sr", "4i", 0.4521, 0, 0.7124], ["Al", "2a", 0, 0, 0], ["Ir", "4i", 0.3342, 0, 1.0003], ["O", "4e", 0.25, 0.25, 0], ["O", "4i", 0.0512, 0, 0.309], ["O", "4i", 0.2813, 0, 0.6766], ["O", "4i", 0.3892, 0, 0.3226], ["O", "8j", 0.082, 0.2469, -0.0001]], "relaxed_in": "r²SCAN", "starting_structure": "a guess, made by putting other elements into another crystal's structure, and relaxing or resizing it with learned potentials"}, "values": {"magnetic_order": "ferromagnetic", "kind_of_order_is_decided_in_this_method": false, "net_moment_μB_per_formula_unit": 3.0, "magnetisation_T": 0.12, "site_moments_μB": {"Ir": 0.65, "O1": 0.23, "O3": 0.03, "O4": 0.03, "O5": 0.1}, "spin_polarisation_at_fermi_level_percent": -100, "whole_band_gap_of_the_insulating_spin_eV": 2.25, "with_spin_orbit": {"sizes_of_spin_moments_μB": {"Ir": 0.56, "O": {"from": 0.03, "to": 0.19}}, "net_spin_moment_μB_per_formula_unit": 2.58}, "without_it_on_the_same_k_points": {"sizes_of_spin_moments_μB": {"Ir": 0.65, "O": {"from": 0.03, "to": 0.23}}, "net_spin_moment_μB_per_formula_unit": 3.0}, "list_of_orders": [{"order": "parallel spins", "energy_meV_per_magnetic_atom": 0}, {"order": "spins opposed in none of the Ir–Ir pairs at 3.88 Å, none at 5.44 Å and all at 6.86 Å", "energy_meV_per_magnetic_atom": 0.5}, {"order": "spins opposed in none of the Ir–Ir pairs at 3.88 Å, all at 5.44 Å and 1/5 at 6.86 Å", "energy_meV_per_magnetic_atom": 6.3}, {"order": "spins opposed in none of the Ir–Ir pairs at 3.88 Å, all at 5.44 Å and 4/5 at 6.86 Å", "energy_meV_per_magnetic_atom": 9.8}, {"order": "spins opposed in all of the Ir–Ir pairs at 3.88 Å, none at 5.44 Å and 2/5 at 6.86 Å (0.3 μB on Ir)", "energy_meV_per_magnetic_atom": 215}]}, "ground_state": {"method": "r²SCAN", "program": "The DFT code, and the DFT code for spin–orbit coupling, in r²SCAN's locally collinear form", "energy_above_hull_meV_per_atom": 0}, "notes_on_the_results": {"notes": ["By their coarse meshes of k-points, the list's energies can be several meV off.", "The polarisation is averaged over about 0.1 eV, and is negative since it favours the minority spin.", "The magnetic order is undecided, since the lowest states are too close to rank with confidence. One of them has opposed spins and no net moment, and the values are for another. The pairs that O bridges at over 140° are Ir–O–Ir at 3.88 Å (180°).", "This is the lowest state found from 14 collinear starts. The list's distances and energies, per Ir, are from rougher runs with fewer k-points, on the structure relaxed from parallel spins. With the full k-points, and relaxed only where that promised a gain, the best other state lies 0.5 meV per Ir higher. The list leaves out further states, from +62 up.", "It is a half-metal, with its gap in the majority spin.", "Spin–orbit coupling takes the ground state's density of states at the Fermi level from 0.06 to 0.13 per eV per atom. The states vary steeply with energy near the Fermi level, so their average can be far from the density at that level itself.", "The spins' common axis was held where it started, and another may be lower in energy.", "With spin–orbit coupling, Ir's spin density can point many ways within each atom, and r²SCAN has no unique form for that. The run with it takes the locally collinear form, which follows the spin's direction at each point. The gap and Ir's spin can depend strongly on that choice, and on the code. The projected form, which is the DFT code's default and takes only the spin along one axis, tends to give narrower gaps, and the multicollinear form wider ones. None is known to be the most accurate.", "The integral of the spin density's size, whatever its direction, is 2.72 μB per formula unit with the coupling and 3.17 without it."]}}